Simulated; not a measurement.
{"material": "amorphous Ge₁₈Se₄₅.₉Te₃₆.₁", "family": "chalcogenide glasses", "design": {"Ge": 18, "As": 0, "Sb": 0, "Si": 0, "Ga": 0, "chalcogens": {"Se": 56, "Te": 44}}, "nominal_atomic_percent": {"Ge": 18, "Se": 45.92, "Te": 36.08}, "method": "One small cell of this glass, which a learned potential quenched from the melt. r²SCAN-D3 in the DFT code relaxed the atoms without spin, in a cell whose volume the potential had set, and HSE06 was run on the result. A gap lies between a cell's highest filled and lowest empty levels at Γ. The gap without tail states leaves about four orbitals per hundred atoms out of each band. The formation energy is from the elements' crystals, with no correction. The quench is many orders of magnitude faster than any real melt's, and the glass has no hydrogen or pores, so a deposited film may be denser or lighter. This composition may crystallise or unmix when it is really melted. In tests r²SCAN-D3 lowered the potential's resting cells by 20 to 75 meV/atom, so the potential's structures are approximate.", "check_against_measurements": "None of these values has been checked against measurements.", "atoms_in_the_cell": {"Ge": 14, "Se": 37, "Te": 29}, "shows_crystalline_order": false, "formation_energy_ev_per_atom": -0.043, "r2scan_gap_ev": 0.808, "r2scan_gap_without_tail_states_ev": 1.338, "hse06_gap_ev": 1.187, "hse06_gap_without_tail_states_ev": 1.797, "relaxation": {"converged": true, "steps": 30, "energy_change_ev": -2.577, "largest_force_left_ev_per_angstrom": 0.03}, "structure_from_the_learned_potential": {"cubic_cell_side_angstrom": 13.963, "positions_angstrom": {"Ge": [[8.669, 6.575, 10.629], [4.352, 10.633, 13.173], [6.481, 6.646, 6.927], [13.088, 0.449, 10.033], [1.683, 11.368, 5.327], [6.906, 11.63, 5.936], [0.967, 9.929, 12.309], [13.862, 13.457, 6.627], [5.882, 3.644, 6.188], [5.943, 0.462, 8.108], [6.85, 13.052, 11.468], [7.99, 1.022, 5.247], [1.986, 0.639, 3.507], [1.162, 3.487, 10.169]], "Se": [[0.875, 0.623, 1.371], [4.691, 5.647, 5.703], [4.426, 1.955, 7.017], [2.117, 9.024, 5.21], [5.315, 12.175, 7.612], [13.386, 11.987, 4.768], [12.888, 13.038, 11.97], [11.801, 2.386, 10.567], [9.164, 11.463, 6.706], [3.32, 5.889, 1.67], [3.922, 8.285, 13.248], [5.424, 11.276, 1.232], [13.004, 3.853, 9.086], [3.153, 12.526, 3.869], [5.058, 13.553, 0.877], [9.962, 0.876, 12.72], [3.049, 2.329, 13.386], [7.036, 2.944, 4.232], [2.244, 11.746, 13.193], [9.158, 8.578, 11.827], [9.222, 10.534, 2.339], [8.741, 10.675, 8.876], [9.289, 4.572, 11.736], [11.994, 13.581, 8.071], [7.949, 7.918, 5.551], [9.81, 6.626, 8.531], [2.726, 4.916, 9.085], [8.174, 1.037, 7.615], [2.275, 8.402, 7.498], [5.609, 0.844, 10.451], [5.751, 10.941, 11.265], [5.9, 8.12, 8.697], [7.516, 4.616, 7.619], [6.849, 13.217, 4.17], [3.757, 2.203, 3.144], [10.301, 0.922, 4.638], [1.715, 12.229, 7.537]], "Te": [[5.099, 3.702, 12.754], [9.392, 8.0, 1.935], [10.913, 3.133, 5.709], [9.23, 12.664, 10.439], [5.638, 4.962, 1.168], [11.828, 8.079, 9.239], [13.8, 6.741, 4.127], [13.1, 10.84, 10.677], [1.656, 0.989, 9.753], [12.415, 9.645, 6.97], [13.692, 8.435, 0.124], [7.6, 7.985, 13.771], [7.502, 0.066, 13.812], [1.035, 6.139, 7.6], [11.478, 8.02, 4.966], [10.124, 4.789, 3.65], [12.43, 0.356, 2.19], [11.036, 5.537, 13.341], [2.59, 8.334, 11.054], [10.714, 11.381, 0.462], [6.069, 9.424, 4.786], [0.629, 1.709, 5.487], [11.075, 2.229, 0.655], [13.102, 6.298, 11.683], [2.215, 4.25, 3.317], [12.625, 4.831, 2.465], [1.128, 4.042, 12.715], [6.07, 6.367, 10.527], [13.093, 10.64, 1.685]]}}, "structure_relaxed_by_dft": {"cubic_cell_side_angstrom": 13.963, "positions_angstrom": {"Ge": [[8.882, 6.683, 10.905], [4.176, 10.367, 12.934], [6.566, 6.46, 7.024], [13.305, 0.705, 10.063], [1.303, 11.462, 4.999], [6.985, 11.358, 5.939], [0.938, 9.93, 11.806], [13.704, 13.529, 6.496], [5.891, 3.515, 6.235], [5.74, 0.224, 8.052], [6.753, 12.775, 11.423], [7.9, 0.815, 5.253], [1.474, 0.715, 3.028], [1.469, 3.879, 10.08]], "Se": [[0.295, 1.316, 1.034], [4.819, 5.557, 5.638], [4.326, 1.865, 6.999], [2.254, 9.28, 4.735], [5.317, 11.886, 7.544], [12.898, 11.892, 4.946], [13.083, 13.121, 11.864], [12.075, 2.529, 10.968], [9.213, 11.197, 6.76], [3.198, 5.681, 1.839], [3.566, 8.083, 13.062], [4.844, 10.876, 1.176], [13.094, 4.27, 9.738], [2.256, 12.411, 3.057], [4.726, 13.18, 0.676], [9.647, 1.073, 12.538], [4.062, 2.836, 13.096], [7.002, 2.773, 4.254], [2.34, 11.767, 12.33], [9.466, 8.638, 12.08], [9.241, 10.456, 2.584], [8.939, 10.517, 8.987], [9.496, 4.637, 11.892], [12.059, 13.939, 8.132], [8.055, 7.542, 5.475], [9.853, 6.792, 8.708], [2.63, 5.006, 8.294], [7.971, 0.81, 7.617], [2.95, 8.74, 6.899], [5.395, 0.494, 10.363], [5.951, 10.523, 11.359], [6.008, 8.042, 8.693], [7.397, 4.384, 7.855], [6.914, 12.942, 4.154], [3.563, 1.829, 2.866], [10.257, 0.735, 4.89], [1.757, 12.427, 7.125]], "Te": [[6.166, 4.228, 13.315], [9.592, 7.991, 1.974], [10.666, 2.97, 6.058], [9.2, 12.533, 10.548], [5.731, 5.615, 1.806], [12.175, 7.659, 9.35], [13.948, 6.859, 3.794], [12.71, 10.852, 10.732], [1.804, 1.326, 9.605], [12.568, 9.424, 7.213], [0.284, 8.966, 0.285], [7.786, 7.908, 13.914], [7.091, 13.83, 13.788], [1.114, 7.119, 7.806], [11.693, 7.841, 5.141], [10.236, 4.567, 3.897], [11.968, 1.063, 2.267], [11.176, 4.966, 0.017], [2.303, 7.946, 10.752], [10.291, 11.543, 0.54], [6.275, 9.148, 4.691], [0.243, 1.722, 5.122], [9.842, 2.156, 0.799], [13.188, 6.653, 12.971], [2.583, 4.017, 3.693], [12.776, 4.45, 2.834], [2.123, 4.434, 12.586], [6.256, 6.487, 10.713], [12.916, 11.308, 1.159]]}}, "run_times": ["a learned potential's quench at 0.5 K/ps in LAMMPS, 4 melts to a run, 4 runs (399 to 401 atoms): 6,477 to 6,506 s each on 4 vCPUs (AMD EPYC).", "a learned potential's quench of 6 small cells in LAMMPS (80 atoms): 208 s on 4 vCPUs (AMD EPYC).", "r²SCAN-D3 relaxation, 6 runs (80 to 81 atoms): 347 to 676 s each on 16 vCPUs (Intel Xeon).", "r²SCAN-D3 single point, 6 runs (80 to 81 atoms): 27 to 62 s each on 16 vCPUs (Intel Xeon).", "HSE06 single point, 6 runs (80 to 81 atoms): 268 to 485 s each on 16 vCPUs (AMD EPYC, Intel Xeon)."]}